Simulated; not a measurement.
{"formula": "LiLu(CN2)2", "space_group": "Pbcn", "property": "orbital make-up of the electronic states", "method": {"name": "r²SCAN, with Löwdin's projections of the states", "program": "our DFT code", "known_error": "In our tests on 61 crystals, our DFT code and VASP agreed within 0.05 eV on a centre and 1 point on a share nine times in ten, but another choice of orbitals often changes a share by 10 to 60% of itself, and typically moves a centre by 0.1 eV, or by 0.3 for an early metal's d and 0.7 for a metal's p."}, "notes": ["Our DFT code projects the states on free atoms' orbitals, made orthogonal by Löwdin's method, and our own script averages over energy, so counts and shares are approximate.", "A shell's centre is the mean energy of the middle 80% of its filled states, over all its element's atoms, and its marks are the means around their 10% and 90% points. Its count includes its share of the bonds, so a formally empty shell has one too.", "What a shell has below the lowest energy that is counted, as in the 2s bands of N, O and F, is left out, so its count can be short.", "Energies are from the valence-band top, and states are counted down to −12 eV. A shell may have gaps between its marks, so its centre is a mean and needn't be a level. Weight in a distant band can pull a mark far out, and the centre too.", "The shares of the highest filled and the lowest empty state are means over any states that are degenerate with them. Those within 0.3 eV can differ, since a flatter band nearby can outweigh that state.", "The rest of the states lies in shells that aren't named, such as most elements' outer s, or in no orbital, as between the atoms. Most metals' empty p shells aren't projected on, so their neighbours' counts and shares take in part of that weight.", "The d shell of Lu is wide enough to take in part of the neighbours' states, so its weight in the filled states can be too high.", "r²SCAN puts Lu's filled 4f levels too high, so their centre is too shallow, and their share of the highest filled states can be too high.", "These states are calculated without spin–orbit coupling, which would split Lu 4f.", "The remaining notes are on the crystal's structure and ground state.", "The gap in r²SCAN is typically 20 to 30% too narrow, by our tests."], "values": {"filled_shells": {"Lu 5d": {"electrons_per_atom": 1.3, "centre_eV": -4.28, "lower_mark_eV": -6.6, "upper_mark_eV": -1.1}, "Lu 4f": {"electrons_per_atom": 14.0, "centre_eV": -2.95, "lower_mark_eV": -3.1, "upper_mark_eV": -2.8}, "C 2p": {"electrons_per_atom": 1.9, "centre_eV": -4.94, "lower_mark_eV": -5.8, "upper_mark_eV": -4.0}, "N 2p": {"electrons_per_atom": 4.0, "centre_eV": -3.44, "lower_mark_eV": -6.3, "upper_mark_eV": -0.6}}, "shares_within_0.3_eV_of_the_valence_band_top_percent": {"N 2p": 92, "Lu 4f": 4, "Lu 5d": 2, "the rest": 2}, "shares_within_0.3_eV_of_the_conduction_band_bottom_percent": {"Lu 5d": 51, "C 2p": 30, "N 2p": 13, "the rest": 6}, "shares_of_the_highest_filled_state_percent": {"N 2p": 93, "Lu 4f": 4, "Lu 5d": 1, "the rest": 2}, "shares_of_the_lowest_empty_state_percent": {"Lu 5d": 50, "C 2p": 29, "N 2p": 15, "the rest": 6}}, "structure": {"cell": {"a": 9.75, "b": 6.888, "c": 5.961}, "sites": [["Li", "4c", 0, 0.1054, 0.25], ["Lu", "4c", 0, 0.6368, 0.25], ["C", "8d", 0.2481, 0.1146, 0.5809], ["N", "8d", 0.1239, 0.1228, 0.5893], ["N", "8d", 0.1255, 0.3947, 0.0721]], "relaxed_in": "r²SCAN", "starting_structure": "a guess, made by putting other elements into another crystal's structure, and relaxing or resizing it with learned potentials"}, "ground_state": {"method": "r²SCAN", "program": "our DFT code", "energy_above_hull_meV_per_atom": 0, "magnetic_order": "none"}, "notes_on_the_results": {"notes": ["The remaining notes are on the crystal's structure and ground state.", "An estimate puts this formula's other structure higher. It rests on a stored DFT result in VASP's r²SCAN, shifted by a fit to the scale of our DFT code's r²SCAN. Only the shift depends on a structure that a learned potential relaxed."]}, "run_times": {"this_property": ["Our DFT code, r²SCAN single point with density of states (32 atoms, 60 k-points, 480-point k-mesh for the density of states): 76 s on 16 vCPUs (Intel Xeon)."]}}